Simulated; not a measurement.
{"material": "Fm-3m Au(110) on I23 Bi₁₂SiO₂₀(110)", "family": "metals on semiconductors and insulators", "design": {"substrate": "Bi12SiO20", "film": "Au", "fit": 1}, "method": "One abrupt interface between two stoichiometric slabs in vacuum, at 0 K, with the film strained to the substrate. Indices are on the axes of each space group's standard setting. Each crystal was relaxed beforehand in r²SCAN+rVV10 in VASP. The learned potential PET-MAD ranked its faces and endings, and with D3 chose the arrangement, and but for magnetic metals and some other magnets set the film's thinning and inner displacements and each slab's far face, which DFT holds as they are. r²SCAN+rVV10 in our DFT code (PAW, 480 eV, dipole correction) relaxed up to 6 Å on each side of the interface, and the same atoms of each slab alone, for up to three pairs of endings. The values are those of the pair with the highest work of separation less the cost of its two cuts, which is the potential's less what the bare slabs gain in DFT. Band edges are those of the unstrained bulk crystals in HSE06, plus any spin–orbit shift, lined up by the atoms' potentials in each slab's middle, and followed to the interface along any field there. The spin–orbit shifts of Bi₁₂SiO₂₀ are HSE06's own, on that build. They're how far the whole zone's edges move, against the mean potential, when the coupling is turned on.", "check_against_measurements": {"summary": "The barriers were compared with published measurements on 249 pairs, whatever face was measured and with a pair's two barriers related by its measured gap, and were 0.45 eV off for electrons and 0.53 for holes (root mean square), with the largest misses on wide gaps. Their differences between two substrates under one metal beat predicting none, though for electrons only narrowly without the gaps of over 5 eV, but those between two metals on one substrate didn't: they were 0.44 eV off against 0.38, though 70% of those measured at 0.2 eV or more had the right sign. The works were compared with those of 62 pairs, mostly from liquid drops on ceramics or glass and then raised by 28% (the median by which the solid metals' calculated surface energies exceed their liquids' measured surface tensions), and were 0.76 J/m² too high on average, most of all on nitrides, SiC and diamond, and their differences were worse than predicting none (1.04 against 0.54 J/m²). The dipole is unchecked. Where two metals' barriers were calculated to differ by 0.65 eV or more, the measured difference was typically a third of that, so a ranking of metals is the calculation's, and may not hold in real contacts. The 25 electron barriers that were calculated at 0.6 eV or less, with 1.5 eV or more for holes, were 0.5 eV too low on average. About a fifth of the library was added after this comparison: most of its magnets, ordered alloys and semimetals, every crystal of over 24 atoms, and those with Pr, Nd or a noble gas. Eleven electron barriers with those metals, seven of them Cr's, were then 0.77 eV off, or 0.43 without Cr on BN, which was 2.2 eV too low. Three more were stopped unfinished.", "properties": {"electron barrier": {"bar": "missed, with an error in a change of substrate of 0.63 eV, against a bar of 0.40 and 1.31 for predicting no change", "least_change_taken_as_resolved": "0.65 eV"}, "hole barrier": {"bar": "missed, with an error in a change of substrate of 0.80 eV, against a bar of 0.40 and 1.71 for predicting no change", "least_change_taken_as_resolved": "0.8 eV"}}, "failed": {"a barrier's change between two metals on one substrate": "an error of 0.44 eV, against a bar of 0.40 and 0.38 for predicting no change", "work of separation": "an error in a change of 1.04 J/m², against a bar of 0.45 and 0.54 for predicting no change"}}, "known_limit": "Against measurements of liquid metals on crystals with a gap, this method's works of separation did worse than predicting no change. They are those of ideal, clean faces, and can be many times the measured ones, above all on diamond, SiC and nitrides.", "warnings": ["Only those faces of Bi₁₂SiO₂₀ that have small cells were tried, so it may have one of lower energy.", "Nothing tests how far the two crystals would react in time, or whether this interface could be grown. Other faces, endings or oxygen contents can give very different values."], "caution": "Some of these results are doubtful; see the notes after them.", "substrate": {"formula": "Bi12SiO20", "space_group": "I23", "lattice_lengths_A": [10.07, 10.07, 10.07], "face": "(110)", "cells_in_the_ending": 1, "outer_planes_before_relaxing": "Bi, O₄ at 0.9 Å, Bi₂ at 1.3 Å, O₂ at 1.9 Å (the cut goes through a plane of Bi₂, and leaves it partly filled, with Bi)", "on_the_relaxed_bare_face": "each element's outermost atom lies at a depth of 0.0 Å for Bi, 0.3 Å for O and 3.3 Å for Si", "hse06_gap_eV": 3.2, "r2scan_rvv10_gap_without_spin_orbit_coupling_eV": 2.82, "spin_orbit_coupling_included": true, "bare_ionisation_energy_eV": 6.2, "bare_electron_affinity_eV": 3.0}, "film": {"formula": "Au", "space_group": "Fm-3m", "lattice_lengths_A": [4.112, 4.112, 4.112], "face": "(110)", "cells_in_the_ending": 1, "outer_planes_before_relaxing": "Au, Au at 1.5 Å, Au at 2.9 Å", "note": "The lattice lengths are the unstrained crystal's, and the bare levels the strained film's.", "bare_work_function_eV": 5.08}, "fit": "6 cells of Au(110) on 1 of Bi₁₂SiO₂₀(110), with [1-10] along [1-1-1], in 71.7 Å² and 147 atoms; the film is strained by +0.0% and +0.0% in the plane and +0.1% along its normal", "values": {"electron_barrier_eV": 0.84, "hole_barrier_eV": 2.36, "work_of_separation_J_per_m2": 0.74, "shortest_distance_across_A": 2.28, "interface_dipole_eV": 1.24}, "standard_errors": {}, "definitions": {"electron_barrier_eV": "The substrate's conduction edge less the Fermi level.", "hole_barrier_eV": "The Fermi level less the substrate's valence edge.", "work_of_separation_J_per_m2": "The energy to part the interface into two relaxed slabs, with the film still strained.", "shortest_distance_across_A": "The shortest distance between an atom of the substrate and one of the film.", "interface_dipole_eV": "How far joining raises the film's levels against the substrate's, from where a common vacuum level puts them."}, "search": ["the learned potential PET-MAD, with D3's dispersion, relaxed 32 placings, and has a work of separation of 0.80 J/m² for this one", "Bi₁₂SiO₂₀ ends, before relaxing and in one cell of its face, in Bi, O₄ at 0.9 Å, Bi₂ at 1.3 Å, O₂ at 1.9 Å (the cut goes through a plane of Bi₂, and leaves it partly filled, with Bi)"], "other_endings": [], "bonding": "shortest distance across 2.28 Å (Au–O, the film's atom first); contacts within 1.17 times their covalent radii and 0.7 Å of both atoms' shortest: Au–O 2.8 per nm² at 2.28–2.31 Å, Au–Bi 5.6 per nm² at 2.72–3.29 Å", "structure": {"cell_A": [[8.721, 0.0, 0.0], [-2.907, 8.222, 0.0], [0.0, 0.0, 46.08]], "symbols": "Bi O O O O Bi Bi O O O Bi Bi Bi O Si O O O O O Bi Bi Bi O O O Bi Bi O O O O Bi Bi O O O O Bi Bi O O O Bi Bi Bi O Si O O O O O Bi Bi Bi O O O Bi Bi O O O O Bi Bi O O O O Bi Bi O O O Bi Bi Bi O Si O O O O O Bi Bi Bi O O O Bi Bi O O O O Bi Au Au Au Au Au Au Au Au Au Au Au Au Au Au Au Au Au Au Au Au Au Au Au Au Au Au Au Au Au Au Au Au Au Au Au Au Au Au Au Au Au Au Au Au Au Au Au Au", "substrate_atoms": 99, "positions_from_the_learned_potential_A": [[3.47, 3.19, 6.75], [1.59, 1.89, 7.04], [2.06, 4.57, 7.34], [1.92, 7.92, 7.43], [-1.05, 3.58, 7.56], [2.67, 0.12, 7.9], [6.58, 5.4, 7.94], [4.86, 4.26, 8.09], [3.65, 1.93, 8.53], [5.26, 7.29, 8.8], [0.71, 3.27, 8.55], [2.71, 6.47, 8.67], [5.87, 1.79, 9.03], [0.63, 5.91, 9.19], [5.8, 8.16, 10.06], [2.39, 8.22, 10.13], [6.92, 5.02, 10.03], [1.66, 0.06, 9.96], [8.1, 1.47, 10.07], [5.29, 2.65, 10.9], [-0.1, 6.06, 11.12], [5.06, 4.82, 11.19], [2.81, 2.0, 11.43], [5.4, 7.44, 11.48], [0.61, 4.08, 11.69], [2.28, 6.17, 11.94], [2.86, 8.16, 12.24], [-0.75, 2.69, 12.44], [3.64, 0.46, 12.59], [6.44, 4.75, 12.78], [3.53, 3.5, 12.83], [1.15, 1.62, 12.88], [-1.99, 7.75, 13.58], [2.15, 4.82, 13.68], [4.05, 5.73, 14.38], [7.94, 0.39, 14.44], [-0.58, 3.54, 14.49], [2.13, 7.7, 14.67], [5.69, 4.3, 14.82], [3.83, 1.31, 15.03], [2.13, 0.14, 15.35], [6.55, 6.06, 15.54], [2.36, 3.33, 15.85], [3.83, 7.39, 15.85], [-0.04, 2.27, 16.05], [-0.04, 6.02, 16.17], [6.55, 1.7, 16.33], [2.91, 4.11, 17.19], [-0.53, 4.11, 17.19], [4.05, 0.87, 17.19], [4.56, 4.11, 17.19], [2.36, 5.67, 17.19], [-0.58, 6.74, 18.05], [5.69, 1.96, 18.22], [2.15, 0.71, 18.33], [5.69, 6.07, 18.54], [2.36, 3.33, 18.54], [3.53, 8.19, 18.85], [-0.58, 2.05, 19.04], [-0.04, 4.04, 19.36], [2.15, 6.8, 19.56], [6.55, 4.57, 19.71], [3.53, 0.64, 19.9], [-2.28, 7.62, 19.95], [4.05, 5.73, 20.0], [3.83, 3.64, 20.7], [7.97, 0.71, 20.8], [1.15, 1.62, 21.5], [2.13, 4.5, 21.56], [2.33, 7.65, 21.61], [-0.78, 3.58, 21.8], [2.78, 0.19, 21.94], [6.73, 5.42, 22.15], [5.07, 4.19, 22.46], [3.64, 1.92, 22.74], [5.19, 7.51, 22.92], [0.94, 3.31, 22.96], [2.82, 6.37, 23.2], [5.78, 1.87, 23.24], [0.69, 5.86, 23.46], [5.72, 8.13, 24.34], [2.37, 8.21, 24.41], [6.92, 5.06, 24.28], [-1.36, 8.07, 24.36], [8.17, 1.5, 24.44], [5.66, 2.63, 25.19], [-0.28, 6.11, 25.35], [5.1, 4.76, 25.6], [2.83, 1.56, 25.74], [5.08, 7.32, 25.59], [0.44, 4.0, 25.71], [2.38, 5.95, 26.12], [2.97, 7.91, 26.51], [7.72, 2.57, 26.44], [3.76, 0.24, 27.05], [6.69, 4.61, 27.0], [3.6, 3.35, 26.77], [1.21, 1.94, 27.14], [1.86, 4.27, 27.42], [2.27, 3.2, 39.33], [3.73, 5.26, 38.08], [2.27, 3.21, 36.49], [3.72, 5.26, 35.08], [2.28, 3.17, 33.61], [3.73, 5.27, 32.22], [2.32, 3.21, 30.65], [3.8, 5.32, 29.42], [-0.63, 7.32, 39.33], [3.73, 1.15, 38.08], [-0.63, 7.32, 36.49], [3.72, 1.15, 35.08], [-0.65, 7.33, 33.6], [3.74, 1.15, 32.1], [-0.7, 7.4, 30.66], [3.79, 1.1, 29.22], [-0.63, 3.2, 39.33], [0.82, 5.26, 38.08], [-0.63, 3.21, 36.49], [0.82, 5.26, 35.08], [-0.66, 3.2, 33.6], [0.82, 5.26, 32.29], [-0.68, 3.17, 30.63], [0.65, 5.37, 29.59], [5.18, 7.32, 39.33], [0.82, 1.15, 38.08], [5.18, 7.32, 36.49], [0.82, 1.15, 35.08], [5.2, 7.32, 33.58], [0.81, 1.18, 32.1], [5.22, 7.38, 30.56], [0.87, 1.18, 29.22], [5.18, 3.2, 39.33], [6.63, 5.26, 38.08], [5.18, 3.21, 36.49], [6.63, 5.26, 35.08], [5.19, 3.21, 33.58], [6.61, 5.26, 32.04], [5.19, 3.15, 30.56], [6.59, 5.26, 29.17], [2.27, 7.32, 39.33], [6.63, 1.15, 38.08], [2.27, 7.32, 36.49], [6.63, 1.15, 35.08], [2.27, 7.35, 33.61], [6.64, 1.15, 32.15], [2.31, 7.34, 30.65], [6.68, 1.14, 29.19]], "relaxed_positions_A": [[3.47, 3.19, 6.75], [1.59, 1.89, 7.04], [2.06, 4.57, 7.34], [1.92, 7.92, 7.43], [-1.05, 3.58, 7.56], [2.67, 0.12, 7.9], [6.58, 5.4, 7.94], [4.86, 4.26, 8.09], [3.65, 1.93, 8.53], [5.26, 7.29, 8.8], [0.71, 3.27, 8.55], [2.71, 6.47, 8.67], [5.87, 1.79, 9.03], [0.63, 5.91, 9.19], [5.8, 8.16, 10.06], [2.39, 8.22, 10.13], [6.92, 5.02, 10.03], [1.66, 0.06, 9.96], [8.1, 1.47, 10.07], [5.29, 2.65, 10.9], [-0.1, 6.06, 11.12], [5.06, 4.82, 11.19], [2.81, 2.0, 11.43], [5.4, 7.44, 11.48], [0.61, 4.08, 11.69], [2.28, 6.17, 11.94], [2.86, 8.16, 12.24], [-0.75, 2.69, 12.44], [3.64, 0.46, 12.59], [6.44, 4.75, 12.78], [3.53, 3.5, 12.83], [1.15, 1.62, 12.88], [-1.99, 7.75, 13.58], [2.15, 4.82, 13.68], [4.05, 5.73, 14.38], [7.94, 0.39, 14.44], [-0.58, 3.54, 14.49], [2.13, 7.7, 14.67], [5.69, 4.3, 14.82], [3.83, 1.31, 15.03], [2.13, 0.14, 15.35], [6.55, 6.06, 15.54], [2.36, 3.33, 15.85], [3.83, 7.39, 15.85], [-0.04, 2.27, 16.05], [-0.04, 6.02, 16.17], [6.55, 1.7, 16.33], [2.91, 4.11, 17.19], [-0.53, 4.11, 17.19], [4.05, 0.87, 17.19], [4.56, 4.11, 17.19], [2.36, 5.67, 17.19], [-0.58, 6.74, 18.05], [5.69, 1.96, 18.22], [2.15, 0.71, 18.33], [5.69, 6.07, 18.54], [2.36, 3.33, 18.54], [3.53, 8.19, 18.85], [-0.58, 2.05, 19.04], [-0.04, 4.04, 19.36], [2.15, 6.8, 19.56], [6.55, 4.57, 19.71], [3.53, 0.64, 19.9], [-2.28, 7.62, 19.95], [4.05, 5.73, 20.0], [3.83, 3.64, 20.7], [7.97, 0.71, 20.8], [1.15, 1.62, 21.5], [2.13, 4.5, 21.56], [2.33, 7.65, 21.61], [-0.78, 3.58, 21.8], [2.78, 0.19, 21.94], [6.73, 5.42, 22.15], [5.07, 4.19, 22.45], [3.64, 1.93, 22.72], [5.2, 7.51, 22.89], [0.94, 3.31, 22.96], [2.8, 6.37, 23.21], [5.78, 1.86, 23.25], [0.69, 5.85, 23.46], [5.73, 8.13, 24.31], [2.35, 8.21, 24.4], [6.9, 5.06, 24.26], [-1.35, 8.08, 24.33], [8.15, 1.5, 24.4], [5.64, 2.62, 25.19], [-0.29, 6.08, 25.37], [5.12, 4.74, 25.61], [2.85, 1.55, 25.72], [5.09, 7.32, 25.57], [0.44, 3.98, 25.67], [2.34, 5.93, 26.09], [2.94, 7.88, 26.52], [7.76, 2.55, 26.42], [3.75, 0.23, 27.02], [6.74, 4.62, 26.95], [3.63, 3.32, 26.8], [1.21, 1.9, 27.09], [1.88, 4.24, 27.43], [2.3, 3.22, 39.28], [3.76, 5.28, 38.02], [2.3, 3.23, 36.44], [3.75, 5.28, 35.02], [2.32, 3.19, 33.56], [3.75, 5.29, 32.16], [2.33, 3.26, 30.6], [3.81, 5.38, 29.35], [-0.6, 7.33, 39.28], [3.76, 1.17, 38.02], [-0.61, 7.34, 36.44], [3.75, 1.17, 35.02], [-0.63, 7.36, 33.54], [3.76, 1.19, 32.06], [-0.68, 7.44, 30.62], [3.8, 1.14, 29.23], [-0.6, 3.22, 39.28], [0.85, 5.28, 38.02], [-0.61, 3.23, 36.44], [0.85, 5.28, 35.02], [-0.63, 3.22, 33.55], [0.85, 5.28, 32.26], [-0.66, 3.21, 30.6], [0.68, 5.41, 29.57], [5.21, 7.33, 39.28], [0.85, 1.17, 38.02], [5.21, 7.34, 36.44], [0.85, 1.17, 35.02], [5.22, 7.33, 33.53], [0.83, 1.22, 32.07], [5.24, 7.4, 30.57], [0.87, 1.22, 29.24], [5.21, 3.22, 39.28], [6.66, 5.28, 38.02], [5.21, 3.23, 36.44], [6.66, 5.28, 35.02], [5.21, 3.23, 33.53], [6.64, 5.28, 32.01], [5.19, 3.21, 30.52], [6.61, 5.31, 29.16], [2.3, 7.33, 39.28], [6.66, 1.17, 38.02], [2.3, 7.34, 36.44], [6.66, 1.17, 35.02], [2.3, 7.38, 33.55], [6.66, 1.18, 32.12], [2.33, 7.37, 30.63], [6.68, 1.18, 29.22]], "largest_force_eV_per_A": 0.063}, "notes_on_the_results": {"warnings": ["Bi₁₂SiO₂₀'s bare levels, and so the dipole, are those of its partly filled plane, and may be far from a real surface's. So may the line-up, where the crystals hardly bond.", "The comparison with measurements had no search of the whole zone, and took every spin–orbit shift from r²SCAN, so it doesn't test how the edges of Bi₁₂SiO₂₀ are found here."]}, "run_times": ["structure search with the learned potential PET-MAD and D3 (147 atoms): 363 s on 16 vCPUs (Intel Xeon).", "r²SCAN+rVV10 potentials and edges of a bulk crystal in our DFT code (33 atoms): 11 s on 16 vCPUs (AMD EPYC).", "HSE06 band edges of a bulk crystal in our DFT code (33 atoms): 18 s on 60 vCPUs (AMD EPYC).", "r²SCAN+rVV10 relaxation of a slab in our DFT code, 3 runs (48 to 147 atoms): 57 to 480 s each on 16 vCPUs (AMD EPYC, Intel Xeon).", "r²SCAN+rVV10 single point of a slab in our DFT code, 3 runs (48 to 147 atoms): 69 to 449 s each on 16 vCPUs (AMD EPYC).", "HSE06 band edges of Bi₁₂SiO₂₀, at listed points and over the zone, in our DFT code (33 atoms): 38 s on 16 vCPUs (AMD EPYC).", "HSE06 band edges of Bi₁₂SiO₂₀ over the zone, without and with spin–orbit coupling, each started from r²SCAN, in our DFT code (33 atoms): 369 s on 16 vCPUs (Intel Xeon)."]}